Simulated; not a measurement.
{"property": "cleavage with guests", "host": "MoSi2", "host_structure": "C11b", "plane": "(0 0 1)", "guest": "Ru on Mo sites", "coverage": "2.44 per nm², which is 1 in 4 of the plane's own cells", "series": ["The cleavage of C11b MoSi2 on (0 0 1), with guests on Mo sites, 1 in 4 cells", "The cleavage of C11b MoSi2 on (0 0 1), with Ru on Mo sites"], "definition": "The guests lie in an ordered sheet at the cut. The work of separation is the energy to part the crystal at a cut, per unit area, and so is the sum of the two new faces' energies. The rigid one moves the two sides apart with no atom relaxed, and the traction is its slope with the opening. The relaxed work's change for each guest is the guest's energy on the new face less that in the crystal, which is the segregation energy in Rice and Wang's theory of embrittlement. A negative one weakens the crystal. The number of guests is fixed, as in a fast fracture, and every cell is neutral. The relaxed work takes them from their lowest form in the crystal to their lowest on a face, and the rigid one parts the crystal as it has relaxed around them. The rigid values are those of one cut. The cut one layer further along, or one that leaves the guests on the other half, can be weaker. Other defects of the same atoms in the crystal, such as an interstitial guest beside a vacancy, weren't searched, and may be lower. The z axis is the plane's normal, so a slab's upper face is (0 0 1).", "method": "r²SCAN in VASP 6.6.1 (a patched build), on 36 sites that are 11.7 Å thick, in a cell of 6.40 × 6.40 Å, with about 12.5 Å of vacuum once they're apart. The learned potential PET-MAD ranked the plane's cuts, of which r²SCAN's lowest was taken, and searched the clean faces for a reconstruction in this cell. It then relaxed the guest from the faces' outermost Mo sites, and from each sort of Mo site in the crystal, in 22 relaxations. r²SCAN relaxed the lowest forms, and every value and structure here is DFT's. In the crystal the plane's lattice and the cell's lean were held, and its height relaxed on the coarser mesh, so the traction at no opening isn't quite zero. Moments were tried with the guest in the crystal and on a face. In the guest's relaxations, the host's own atoms were given moments only on a face whose clean form has some. Proposed forms in which a layer peels off were left out, since in a metastable crystal they begin another phase. So were clean faces on which the search's heat or hard shakes had put an atom on another element's site, or sunk one metal below another, which takes diffusion. The slab's middle, with 12 of its atoms, was held as in the crystal. The rest was relaxed on 16 k-points, and the energy is on 49 k-points, with Methfessel–Paxton smearing of 0.2 eV and, where its faces differ, a dipole correction. A relaxation had that only if the slab has a gap and its two vacuum levels differ by over 1 eV. The closed cell has the same points in the plane, and its cut was opened by lengthening its third vector, with fewer points along that as it opens, which can move the curve's tail by up to 3% of the work. All values are from plane waves to 600 eV and the PAW datasets Mo_sv_GW, Si and Ru_sv_GW. Stresses were corrected for the basis's Pulay stress. Moments, parallel on each face, were tried on any d elements among the atoms that lose bonds. A magnetic state is given if it's over 4 meV lower, so where moments are just setting in, a traction can be too high by a few per cent of the peak. PBEsol, RPBE and r²SCAN+rVV10 repeated the key energies, and the traction at r²SCAN's peak, as single points on its structures, strained to their own lattices, but for r²SCAN+rVV10, which is on r²SCAN's. The other functionals had the starting moments of r²SCAN's magnetic states, and tried no others. Bader's charges are from critic2. Neighbours are listed out to 3.14 Å, or to 1.22 times the nearest one's distance if that is more, and gaps are those on the k-mesh. There is no spin–orbit coupling, zero-point motion or temperature.", "known_errors": "Values of this sort haven't been checked against measurements. In a few tests, a finer k-mesh, a thicker slab or single points in a second code, our DFT code, moved a guest's change in the relaxed work by about 0.01 eV, or under 1% of its cell's work. A harder search of 9 random cases moved none by over 0.01 eV. Those forms are included, but a face, or a guest on a site, may have a lower one too. The changes in the rigid work and the traction depend far more on the guest's form, and on how it lies to the cut: with N in AlN, two equally low forms give the first as 0.0 and −1.0 eV. ", "change_in_the_relaxed_work_eV_per_guest": {"r2SCAN": -0.79, "PBEsol": -0.76, "RPBE": -0.75, "r2SCAN+rVV10": -0.79}, "agreement_on_that_change": "The methods agree on the sign. They span 0.04 eV, or 5% of their mean size.", "change_in_the_relaxed_work_percent": {"r2SCAN": -6.2, "PBEsol": -5.7, "RPBE": -6.6, "r2SCAN+rVV10": -5.6}, "change_in_the_rigid_work_eV_per_guest": {"r2SCAN": -0.77, "PBEsol": -0.76, "RPBE": -0.73, "r2SCAN+rVV10": -0.77}, "change_in_the_peak_traction_percent": {"r2SCAN": -1.5, "PBEsol": -3.0, "RPBE": -3.2, "r2SCAN+rVV10": -1.5}, "agreement_on_the_traction's_change": "A method is within 1.5 percentage points of zero, so the sign is unsure. The methods span 1.7 percentage points, or 74% of their mean size.", "relaxed_work_of_separation_J_per_m2": {"with_guests": {"r2SCAN": 4.62, "PBEsol": 4.97, "RPBE": 4.06, "r2SCAN+rVV10": 5.17}, "clean": {"r2SCAN": 4.93, "PBEsol": 5.27, "RPBE": 4.35, "r2SCAN+rVV10": 5.48}}, "peak_traction_GPa": {"with_guests": {"r2SCAN": 34.8, "PBEsol": 34.8, "RPBE": 31.2, "r2SCAN+rVV10": 35.8}, "clean": {"r2SCAN": 35.4, "PBEsol": 35.8, "RPBE": 32.2, "r2SCAN+rVV10": 36.3}}, "cut": {"bonds_broken_in_the_cell": "8 Mo–Si of 2.62 Å, 16 Si–Si of 2.63 Å", "outermost_atoms": "4 Si on both faces", "gap_between_its_atomic_planes_ang": 1.33}, "perfect_crystal_r2SCAN": {"space_group": "I4/mmm (139)", "conventional_cell_to_which_the_indices_refer": {"a_ang": 3.202, "c_ang": 7.817}, "atoms": [{"element": "Si", "neighbours_ang": "1 Si at 2.575, 4 Mo at 2.605, 1 Mo at 2.621, 4 Si at 2.628", "bader_charge_e": -0.05}, {"element": "Mo", "neighbours_ang": "8 Si at 2.605, 2 Si at 2.621", "bader_charge_e": 0.09}]}, "guest_in_the_crystal_r2SCAN": {"distance_from_the_cut's_middle_ang": 1.95, "neighbours_ang": "8 Si at 2.610, 2 Si at 2.626", "bader_charge_e": -0.78, "expansion_along_the_normal_ang": -0.03, "starts_on_the_coarser_mesh": [{"start": "one of the search's", "ended": "as the one given"}], "structure": {"cell_ang": [[6.404, 0.0, 0.0], [0.0, 6.404, 0.0], [-1.601, -1.601, 11.695]], "atoms_ang": ["Si 0.000 0.000 0.651", "Mo 1.595 -1.607 1.938", "Si 0.002 -0.002 3.235", "Si 1.602 -1.600 4.565", "Mo 3.208 -3.207 5.857", "Si 1.601 -1.601 7.122", "Si 3.198 -3.198 8.458", "Si 3.198 -3.198 11.033", "Si 0.001 3.203 0.677", "Mo 1.595 1.606 1.940", "Si 0.001 3.203 3.241", "Si 1.603 1.599 4.562", "Mo 3.208 0.006 5.859", "Si 1.601 1.601 7.145", "Si 3.198 -0.004 8.457", "Mo 4.803 -1.601 9.746", "Si 3.198 -0.004 11.035", "Si 3.202 0.000 0.674", "Mo 4.808 -1.607 1.940", "Si 3.201 -0.001 3.232", "Si 4.801 -1.599 4.562", "Mo 6.398 -3.208 5.855", "Si 4.803 -1.601 7.145", "Si 6.409 -3.198 8.456", "Mo 8.005 -4.803 9.746", "Si 6.408 -3.198 11.034", "Si 3.202 3.202 0.651", "Mo 4.809 1.607 1.941", "Si 3.200 3.204 3.235", "Si 4.802 1.600 4.555", "Mo 6.399 0.006 5.857", "Si 4.803 1.600 7.119", "Si 6.408 -0.004 8.458", "Mo 8.005 -1.601 9.746", "Si 6.408 -0.004 11.033", "Ru 4.803 -4.803 9.746"]}}, "guest_on_a_face_r2SCAN": {"face": "upper", "height_over_the_host's_outermost_atom_ang": -1.36, "neighbours_ang": "1 Si at 2.472, 4 Si at 2.562, 4 Si at 2.589", "bader_charge_e": -0.88, "work_function_eV": {"upper_face": 4.7, "lower_face": 4.6}, "starts_on_the_coarser_mesh": [{"start": "one of the search's", "ended": "as the one given"}], "structure": {"cell_ang": [[6.404, 0.0, 0.0], [0.0, 6.404, 0.0], [0.0, 0.0, 22.9]], "atoms_ang": ["Si -0.001 0.002 6.357", "Mo 1.602 -1.601 7.574", "Si 0.002 -0.001 8.844", "Si 1.602 -1.601 10.159", "Mo 3.203 -3.202 11.446", "Si 1.602 -1.601 12.734", "Si 3.169 -3.168 14.043", "Si 3.270 -3.269 16.568", "Si -0.001 3.199 6.357", "Mo 1.602 1.601 7.573", "Si 0.002 3.202 8.844", "Si 1.602 1.601 10.159", "Mo 3.203 0.000 11.446", "Si 1.602 1.601 12.734", "Si 3.169 -0.034 14.043", "Mo 4.804 -1.601 15.325", "Si 3.270 0.067 16.568", "Si 3.206 0.002 6.357", "Mo 4.804 -1.601 7.573", "Si 3.203 -0.001 8.844", "Si 4.804 -1.601 10.159", "Mo 6.405 -3.202 11.446", "Si 4.804 -1.601 12.734", "Si 6.440 -3.168 14.043", "Mo 8.006 -4.803 15.325", "Si 6.338 -3.269 16.568", "Si 3.206 3.199 6.357", "Mo 4.804 1.601 7.578", "Si 3.203 3.202 8.844", "Si 4.804 1.601 10.159", "Mo 6.405 0.000 11.446", "Si 4.804 1.601 12.734", "Si 6.440 -0.034 14.043", "Mo 8.006 -1.601 15.327", "Si 6.338 0.067 16.568", "Ru 4.804 -4.803 15.206"]}}, "clean_slab_r2SCAN": {"work_function_eV": 4.6, "largest_move_from_the_crystal's_sites_ang": 0.11}, "rigid_opening_with_guests_r2SCAN": {"columns": ["opening_ang", "energy_J_per_m2", "traction_GPa"], "rows": ["0 | 0.0 | -0.2", "0.25 | 0.395 | 27.1", "0.45 | 1.021 | 34.1", "0.56 | 1.402 | 34.8", "0.65 | 1.714 | 34.4", "0.9 | 2.527 | 30.1", "1.4 | 3.695 | 16.2", "2.2 | 4.404 | 4.42", "apart | 4.737 | –"]}, "rigid_opening_clean_r2SCAN": {"columns": ["opening_ang", "energy_J_per_m2", "traction_GPa"], "rows": ["0 | 0.0 | 0.0", "0.25 | 0.401 | 27.4", "0.45 | 1.034 | 34.5", "0.58 | 1.489 | 35.4", "0.65 | 1.736 | 35.1", "0.9 | 2.577 | 31.8", "1.4 | 3.857 | 18.7", "2.2 | 4.687 | 5.09", "apart | 5.039 | –"]}, "run_times": ["r²SCAN relaxation of the crystal, in VASP (3 atoms): 440 s on 16 vCPUs (AMD EPYC).", "a search of cuts and their faces on the learned potential PET-MAD (9 atoms): 59 s on 16 vCPUs (Intel Xeon).", "r²SCAN relaxation of a slab, in VASP (9 atoms): 159 s on 16 vCPUs (Intel Xeon).", "r²SCAN trial of moments, in VASP (9 atoms): 284 s on 16 vCPUs (AMD EPYC).", "r²SCAN relaxation of a slab, from a shake, in VASP (9 atoms): 330 s on 16 vCPUs (AMD EPYC).", "a search of faces in a wider cell on the learned potential PET-MAD (36 atoms): 459 s on 16 vCPUs (AMD EPYC).", "r²SCAN relaxation of a slab, in VASP, 2 runs (36 atoms): 299 to 962 s each on 32 vCPUs (AMD EPYC, Intel Xeon).", "r²SCAN trial of moments, in VASP, 3 runs (36 atoms): 687 to 1,728 s each on 32 vCPUs (AMD EPYC, Intel Xeon).", "r²SCAN relaxation of a slab, from a shake, in VASP (36 atoms): 1,895 s on 32 vCPUs (AMD EPYC).", "a search of a guest's sites on the learned potential PET-MAD (36 atoms): 64 s on 16 vCPUs (Intel Xeon).", "r²SCAN single point of the closed cell, in VASP, 3 runs (36 atoms): 225 to 502 s each on 32 vCPUs (AMD EPYC, Intel Xeon).", "r²SCAN single point of a slab, in VASP, 4 runs (36 atoms): 482 to 2,821 s each on 32 vCPUs (AMD EPYC, Intel Xeon).", "r²SCAN single point of a partly opened cut, in VASP, 14 runs (36 atoms): 549 to 891 s each on 32 vCPUs (AMD EPYC, Intel Xeon).", "PBEsol relaxation of the crystal, in VASP (3 atoms): 74 s on 16 vCPUs (AMD EPYC).", "PBEsol single point of the closed cell, in VASP, 2 runs (36 atoms): 348 to 381 s each on 32 vCPUs (AMD EPYC).", "PBEsol single point of a slab, in VASP, 4 runs (36 atoms): 273 to 521 s each on 32 vCPUs (AMD EPYC, Intel Xeon).", "PBEsol single point of a partly opened cut, in VASP, 2 runs (36 atoms): 374 to 649 s each on 32 vCPUs (AMD EPYC).", "RPBE relaxation of the crystal, in VASP (3 atoms): 117 s on 16 vCPUs (AMD EPYC).", "RPBE single point of the closed cell, in VASP, 2 runs (36 atoms): 306 to 337 s each on 32 vCPUs (AMD EPYC, Intel Xeon).", "RPBE single point of a slab, in VASP, 4 runs (36 atoms): 384 to 747 s each on 32 vCPUs (AMD EPYC).", "RPBE single point of a partly opened cut, in VASP, 2 runs (36 atoms): 361 to 376 s each on 32 vCPUs (Intel Xeon).", "r²SCAN+rVV10 single point of the closed cell, in VASP, 2 runs (36 atoms): 371 to 507 s each on 32 vCPUs (AMD EPYC).", "r²SCAN+rVV10 single point of a slab, in VASP, 4 runs (36 atoms): 496 to 1,345 s each on 32 vCPUs (AMD EPYC).", "r²SCAN+rVV10 single point of a partly opened cut, in VASP, 2 runs (36 atoms): 753 to 942 s each on 32 vCPUs (AMD EPYC).", "r²SCAN relaxation of the crystal with its guest, in VASP (36 atoms): 497 s on 32 vCPUs (AMD EPYC)."]}